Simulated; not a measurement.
{"formula": "Y2RuIrGe2", "space_group": "Pmc2_1", "property": "Bader charges", "method": {"name": "r²SCAN, with Bader's analysis of the density", "program": "our DFT code", "known_error": "In our tests on over 100 crystals, our DFT code's and VASP's mean charges of an element differed by 0.01 e in the median, and by about 0.3 e at most, in perchlorates, where our DFT code's match a calculation with all the electrons."}, "notes": ["A Bader charge is not an oxidation state: in a salt it's usually smaller, and in an alloy it also counts how the atoms share the space.", "Our own script averages the atoms' charges, and gives any maximum of the density on a bond between two like atoms of a non-metal or metalloid to those atoms.", "Electrons between the atoms, as in an electride, count as an atom's unless the density has a maximum there.", "The values leave out spin–orbit coupling."], "structure": {"cell": {"a": 4.352, "b": 7.381, "c": 6.97}, "sites": [["Y", "2a", 0, 0.059, 0], ["Y", "2b", 0.5, 0.4415, 0.0129], ["Ru", "2a", 0, 0.312, 0.66], ["Ir", "2b", 0.5, 0.186, 0.3481], ["Ge", "2a", 0, 0.3622, 0.3035], ["Ge", "2b", 0.5, 0.1452, 0.7105]], "relaxed_in": "r²SCAN", "starting_structure": "a guess, made by putting other elements into another crystal's structure, and relaxing or resizing it with learned potentials"}, "values": {"mean_charges_e": {"Y": 1.67, "Ru": -1.02, "Ir": -1.51, "Ge": -0.41}, "mean_basin_volumes_Å3": {"Y": 14.8, "Ru": 21.5, "Ir": 24.4, "Ge": 18.2}}, "ground_state": {"method": "r²SCAN", "program": "our DFT code", "energy_above_hull_meV_per_atom": 15, "magnetic_order": "none"}, "run_times": {"this_property": ["Our DFT code, r²SCAN single point with Bader charges (12 atoms, 400 k-points): 25 s on 16 vCPUs (AMD EPYC)."]}}